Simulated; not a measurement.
{"formula": "BaV2O2F8", "space_group": "P-1", "property": "phonon spectrum", "method": {"name": "harmonic phonons by finite displacements in r²SCAN+rVV10", "program": "The DFT code for the forces and phonopy 4.13 for the interpolation, with our own scripts for the force constants and sums", "known_error": "In our tests of r²SCAN on insulators without moments, the highest optical frequency at Γ, without any longitudinal shift, was typically 1.3% from the measured one (91 crystals) and the entropy at 298 K 1.2% (62), with nine in ten within about 6 and 4%, but one soft polar mode was 30% too low."}, "notes": ["The force constants are from frozen waves at 8 distinct wavevectors, on a superlattice that is at least 9 Å across.", "The LO–TO splitting is from Born charges and ε∞ found by perturbation theory with r²SCAN.", "The optical frequencies at Γ are without the shift of the longitudinal modes.", "The sums over the modes are given whether or not the crystal survives to each temperature, and leave out anharmonicity and thermal expansion.", "An instability between the calculated wavevectors could be missed, as could a weak one to a uniform strain.", "The Debye temperature is that of a Debye spectrum with the same mean frequency, and can lie far from the usual one, which rests on the sound waves.", "The dispersion's lines are in the reciprocal axes of the conventional cell, and run from Γ up to the wave that doubles the primitive cell. A point with * is interpolated, which is least sure for the lowest branches, and can make a real mode imaginary. At ζ = 0 the longitudinal modes have their shift for that direction. On a superlattice under 10 Å across, a low mode with * can be off by half or more, as one was in our test of HfVGe. Here the interpolation may well make the lowest modes too soft.", "Wavevectors q are in the reciprocal axes of the conventional cell.", "The remaining notes are on the crystal's structure and ground state.", "In our tests on thirteen oxides of pentavalent V, the gap in r²SCAN was from 13% narrower than the measured one to 30% wider, and more often wider."], "caution": "Some of these results are doubtful; see the notes after them.", "structure": {"cell": {"a": 4.838, "b": 5.926, "c": 6.603, "alpha": 107.63, "beta": 107.34, "gamma": 93.85}, "sites": [["Ba", "1a", 0, 0, 0], ["V", "2i", 0.3256, 0.3494, 0.7151], ["O", "2i", 0.3539, 0.2678, 0.4745], ["F", "2i", -0.0325, 0.2023, 0.6722], ["F", "2i", 0.1896, 0.626, 0.7365], ["F", "2i", 0.3119, 0.4667, 0.0977], ["F", "2i", 0.5414, 0.8891, 0.1761]], "relaxed_in": "r²SCAN+rVV10", "starting_structure": "a guess, made by putting other elements into another crystal's structure, and relaxing or resizing it with learned potentials"}, "values": {"has_imaginary_modes": false, "highest_frequency_cm-1": 1122, "optical_frequencies_at_gamma_cm-1": [87, 96, 109, 111, 120, 128, 145, 153, 154, 169, 173, 185, 214, 217, 246, 250, 269, 282, 309, 325, 331, 336, 342, 346, 356, 364, 469, 492, 574, 592, 634, 634, 649, 651, 1076, 1086], "highest_longitudinal_frequency_at_gamma_cm-1": 1122, "frequencies_at_zone_boundary_cm-1": {"q = (0, 0, 1/2)": [47, 56, 77, 80, 94, 100, 107, 117, 119, 144, 147, 150, 171, 174, 188, 213, 218, 252, 263, 265, 288, 318, 326, 332, 339, 343, 347, 360, 364, 468, 495, 587, 608, 628, 645, 648, 654, 1081, 1118], "q = (1/2, 1/2, 0)": [50, 70, 77, 89, 92, 110, 116, 119, 125, 130, 139, 151, 156, 178, 182, 213, 217, 244, 257, 279, 287, 314, 325, 329, 340, 343, 350, 354, 358, 482, 490, 581, 601, 647, 649, 671, 688, 1075, 1090], "q = (0, 1/2, 1/2)": [51, 65, 68, 71, 87, 93, 106, 115, 134, 140, 144, 166, 170, 180, 189, 213, 217, 252, 253, 270, 282, 318, 320, 337, 342, 345, 346, 359, 363, 476, 478, 573, 594, 641, 653, 660, 700, 1087, 1090], "q = (0, 1/2, 0)": [55, 60, 71, 84, 88, 101, 109, 126, 131, 135, 150, 154, 170, 173, 184, 212, 220, 247, 257, 269, 282, 322, 327, 331, 340, 341, 346, 359, 363, 475, 482, 582, 590, 641, 645, 656, 732, 1076, 1089], "q = (1/2, 1/2, 1/2)": [58, 60, 76, 93, 95, 99, 104, 116, 126, 132, 141, 150, 169, 169, 180, 212, 222, 252, 259, 272, 293, 307, 328, 333, 339, 347, 348, 353, 353, 479, 487, 583, 606, 636, 662, 674, 676, 1082, 1090], "q = (1/2, 0, 0)": [61, 71, 88, 90, 94, 106, 111, 118, 126, 142, 148, 149, 159, 169, 180, 213, 220, 244, 257, 267, 293, 312, 328, 336, 343, 344, 348, 349, 363, 480, 487, 579, 616, 618, 635, 684, 696, 1072, 1093], "q = (1/2, 0, 1/2)": [66, 70, 74, 90, 91, 112, 118, 123, 135, 136, 139, 144, 159, 173, 180, 213, 219, 245, 259, 267, 289, 310, 327, 338, 339, 347, 350, 355, 356, 484, 486, 593, 595, 622, 631, 662, 694, 1087, 1094]}, "dispersion_cm-1": {"(ζ, 0, 0)": {"ζ = 0": [0, 0, 0, 96, 100, 109, 120, 126, 128, 145, 153, 154, 171, 173, 185, 214, 217, 250, 257, 269, 283, 309, 328, 331, 337, 342, 346, 359, 364, 471, 492, 592, 608, 634, 640, 649, 722, 1076, 1086], "ζ = 1/4*": [41, 42, 65, 94, 97, 109, 113, 119, 132, 142, 150, 155, 158, 173, 180, 214, 221, 247, 259, 267, 287, 310, 328, 332, 340, 344, 347, 355, 362, 475, 492, 586, 610, 629, 637, 661, 713, 1074, 1089], "ζ = 1/2": [61, 71, 88, 90, 94, 106, 111, 118, 126, 142, 148, 149, 159, 169, 180, 213, 220, 244, 257, 267, 293, 312, 328, 336, 343, 344, 348, 349, 363, 480, 487, 579, 616, 618, 635, 684, 696, 1072, 1093]}, "(0, ζ, 0)": {"ζ = 0": [0, 0, 0, 87, 107, 109, 120, 128, 128, 148, 153, 160, 173, 176, 185, 214, 217, 249, 250, 269, 289, 311, 326, 331, 339, 342, 346, 357, 364, 477, 492, 574, 592, 634, 649, 649, 735, 1081, 1086], "ζ = 1/4*": [34, 41, 61, 79, 96, 104, 115, 124, 135, 140, 153, 156, 173, 176, 184, 214, 217, 248, 255, 267, 286, 316, 326, 332, 339, 343, 346, 358, 364, 476, 486, 579, 591, 637, 646, 653, 734, 1078, 1088], "ζ = 1/2": [55, 60, 71, 84, 88, 101, 109, 126, 131, 135, 150, 154, 170, 173, 184, 212, 220, 247, 257, 269, 282, 322, 327, 331, 340, 341, 346, 359, 363, 475, 482, 582, 590, 641, 645, 656, 732, 1076, 1089]}, "(0, 0, ζ)": {"ζ = 0": [0, 0, 0, 91, 103, 109, 120, 125, 128, 146, 153, 154, 173, 175, 185, 216, 217, 250, 259, 269, 289, 313, 325, 331, 340, 342, 346, 356, 364, 470, 492, 592, 603, 634, 637, 649, 653, 1086, 1118], "ζ = 1/4*": [29, 36, 53, 87, 97, 108, 115, 120, 127, 141, 147, 155, 169, 177, 187, 215, 217, 251, 260, 268, 289, 315, 326, 332, 340, 341, 347, 359, 364, 469, 493, 589, 606, 630, 641, 647, 655, 1083, 1118], "ζ = 1/2": [47, 56, 77, 80, 94, 100, 107, 117, 119, 144, 147, 150, 171, 174, 188, 213, 218, 252, 263, 265, 288, 318, 326, 332, 339, 343, 347, 360, 364, 468, 495, 587, 608, 628, 645, 648, 654, 1081, 1118]}}, "density_of_states": {"bin_width_cm-1": 100, "percent_of_modes": [13, 25, 15, 21, 5, 4, 11, 1, 0, 0, 5, 0]}, "mean_frequency_cm-1": 332, "mean_frequency_by_element_cm-1": {"Ba": 91, "V": 397, "O": 455, "F": 315}, "debye_temperature_of_the_mean_frequency_K": 637, "widest_gap_cm-1": 330, "branch_groups": [{"branches": 15, "range_cm-1": [0, 189], "kinetic_energy_percent": {"F": 53, "Ba": 20, "V": 16, "O": 12}}, {"branches": 2, "range_cm-1": [211, 223], "kinetic_energy_percent": {"F": 95}}, {"branches": 4, "range_cm-1": [242, 297], "kinetic_energy_percent": {"F": 73, "O": 16, "V": 11}}, {"branches": 8, "range_cm-1": [307, 365], "kinetic_energy_percent": {"F": 65, "O": 25}}, {"branches": 2, "range_cm-1": [467, 495], "kinetic_energy_percent": {"F": 97}}, {"branches": 6, "range_cm-1": [573, 742], "kinetic_energy_percent": {"F": 69, "V": 30}}, {"branches": 2, "range_cm-1": [1072, 1122], "kinetic_energy_percent": {"O": 74, "V": 26}}], "zero_point_energy_meV_per_atom": 61.8, "vibrational_free_energy_meV_per_atom": {"50 K": 61, "100 K": 59, "200 K": 47, "298 K": 26, "600 K": -73, "1000 K": -261}, "vibrational_entropy_J_per_K_mol_atoms": {"50 K": 2.2, "100 K": 7.1, "200 K": 16.3, "298 K": 23.6, "600 K": 38.7, "1000 K": 50.8}, "isochoric_heat_capacity_J_per_K_mol_atoms": {"50 K": 4.4, "100 K": 10.0, "200 K": 16.5, "298 K": 19.7, "600 K": 23.2, "1000 K": 24.2}, "isochoric_specific_heat_at_298_K_J_per_g_K": 0.605, "mean_on_site_force_constant_N_per_m": {"Ba": 83, "V": 754, "O": 327, "F": 149}, "rms_displacement_along_one_axis_at_298_K_Å": null, "rms_displacement_along_one_axis_at_0_K_Å": null, "rms_displacement_by_axis_at_298_K_Å": null}, "ground_state": {"method": "r²SCAN+rVV10", "program": "dft", "energy_above_hull_meV_per_atom": 0, "magnetic_order": "none"}, "notes_on_the_results": {"notes": ["No mode is imaginary at the wavevectors that were calculated. Between them the interpolation dips to 8i cm⁻¹ in a few modes, which is probably its own error.", "The zone's boundary is listed only where a wave doubles the cell. The softest mode there has 58% of its kinetic energy on Ba, 25% on F and 15% on V, and moves the atoms mostly along a. Ba moves furthest.", "The displacements are unsettled and may be far off, and the sums at 50 to 200 K are less sure than the rest, since they rest on the longest waves, which the interpolation makes too soft.", "The remaining notes are on the crystal's structure and ground state.", "The crystal's strongest bonds, judged by their lengths, formed layers before its relaxation, and now form a three-dimensional network."]}, "run_times": {"this_property": ["r²SCAN+rVV10 single point, 43 runs (13 atoms, 64 k-points): 14 to 31 s each on 4 vCPUs (AMD EPYC), summing to 12 min.", "r²SCAN+rVV10 single point, 147 runs (26 atoms, 32 k-points): 8 to 15 s each on 16 vCPUs, summing to 26 min.", "r²SCAN DFPT permittivity and Born charges with their ground state (13 atoms, 48 k-points, further k-points of its own for the field's response): 16 s on 16 vCPUs (AMD EPYC).", "phonopy, phonon spectrum and thermal properties from given force constants (13 atoms): 8 s on 4 vCPUs (AMD EPYC).", "phonopy, phonon density of states from given force constants (13 atoms): 4 s on 4 vCPUs (AMD EPYC).", "phonopy, phonon dispersion from given force constants (13 atoms): 2 s on 4 vCPUs (AMD EPYC).", "Together these used 7.8 vCPU-hours."]}}